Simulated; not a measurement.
{"series": "Selective deposition: Hf(MeCp)₂Me₂ [dimethylbis(methylcyclopentadienyl)hafnium] on a layer of each inhibitor on amorphous HfO₂ with 6.7 OH per nm²", "what_changes": "the inhibitor", "about": "These values are gathered from the members' own records, and the series may have further members that aren't given here. A pair of members is compared in the methods that have both. The methods disagree on it if two put it in opposite orders, each by more than any stated margin, and it's otherwise too close to tell if one is within that margin. Signs are counted likewise. A percentage is null where the mean size is within the margin. Agreement between methods doesn't show that they're right.", "quantities": [{"quantity": "the whole precursor's adsorption energy on the full layer, in eV", "methods_and_checks": ["Plane-wave PAW DFT on slabs in the DFT code. Learned potentials proposed the structures, r²SCAN+rVV10 converged them, and any other method is a single point on those. Energies have no zero-point terms. Each member has the fastest of its searched reactions, by transition-state theory at 250 °C and 10 Pa, so the sort can change along the series. A product can fall back until its by-product leaves, or until a further step uses it up, which is assumed to take a second. An H atom that splits off an arriving molecule on a metal is assumed not to return. The layer is one packing in a small periodic cell, on an ideal slab, and a missing molecule repeats in every cell. A real layer has a range of gaps, and boundaries and dirt, and can spread aside to make room. A co-reactant can also change it, as by hydrolysing a silane's remaining ligands. So these numbers don't say whether a real film grows. No barrier in a layer has been checked against a measurement. Forty cases on layers were searched again, from another seed and with twice the effort. In r²SCAN+rVV10, 76 bound states moved by 0.06 eV on average (5% of the binding), and three were lower by 0.2 to 0.9 eV. 126 reactions' tops moved by 0.15 eV (13% of their mean distance from the gas's level): 12 were lower by 0.2 to 1.3 eV, and 14 higher by 0.2 to 1.0. So the fastest rate at 250 °C moved over a hundredfold on 17 of 75 faces. Both searches share their potentials and their rules for sites, and can miss the same path. These are calculated steps on ideal slabs, and no forecast of whether or where a film grows, even where the methods agree. A rule that we built on such steps called 22 of 50 published cases of selective deposition rightly (44%), where always saying “no selectivity” gets 25."], "members": [{"member": "AcOH [acetic acid]", "r²SCAN+rVV10": -0.84, "rev-vdW-DF2": -0.74, "optB88-vdW": -1.09, "HSE06-D3(BJ)": -0.87, "ωB97M-V": -1.0}, {"member": "BuSH [butanethiol]", "r²SCAN+rVV10": -0.8, "rev-vdW-DF2": -0.73, "optB88-vdW": -1.09, "HSE06-D3(BJ)": -0.85, "ωB97M-V": -0.96}, {"member": "SiMe₂(NMe₂)₂ [bis(dimethylamino)dimethylsilane]", "r²SCAN+rVV10": -0.67, "rev-vdW-DF2": -0.6, "optB88-vdW": -0.94, "HSE06-D3(BJ)": -0.82, "ωB97M-V": -0.82}, {"member": "SiMe₃(NMe₂) [(dimethylamino)trimethylsilane]", "r²SCAN+rVV10": -0.75, "rev-vdW-DF2": -0.66, "optB88-vdW": -1.02, "HSE06-D3(BJ)": -0.9, "ωB97M-V": -0.89}, {"member": "aniline", "r²SCAN+rVV10": -0.71, "rev-vdW-DF2": -0.64, "optB88-vdW": -0.96, "HSE06-D3(BJ)": -0.79, "ωB97M-V": -0.87}]}, {"quantity": "the energy of the fastest reaction's top on the full layer, from the reactants, in eV"}, {"quantity": "the whole precursor's adsorption energy on the layer with one molecule missing, in eV", "methods_and_checks": ["Plane-wave PAW DFT on slabs in the DFT code. Learned potentials proposed the structures, r²SCAN+rVV10 converged them, and any other method is a single point on those. Energies have no zero-point terms. Each member has the fastest of its searched reactions, by transition-state theory at 250 °C and 10 Pa, so the sort can change along the series. A product can fall back until its by-product leaves, or until a further step uses it up, which is assumed to take a second. An H atom that splits off an arriving molecule on a metal is assumed not to return. The layer is one packing in a small periodic cell, on an ideal slab, and a missing molecule repeats in every cell. A real layer has a range of gaps, and boundaries and dirt, and can spread aside to make room. A co-reactant can also change it, as by hydrolysing a silane's remaining ligands. So these numbers don't say whether a real film grows. No barrier in a layer has been checked against a measurement. Forty cases on layers were searched again, from another seed and with twice the effort. In r²SCAN+rVV10, 76 bound states moved by 0.06 eV on average (5% of the binding), and three were lower by 0.2 to 0.9 eV. 126 reactions' tops moved by 0.15 eV (13% of their mean distance from the gas's level): 12 were lower by 0.2 to 1.3 eV, and 14 higher by 0.2 to 1.0. So the fastest rate at 250 °C moved over a hundredfold on 17 of 75 faces. Both searches share their potentials and their rules for sites, and can miss the same path. These are calculated steps on ideal slabs, and no forecast of whether or where a film grows, even where the methods agree. A rule that we built on such steps called 22 of 50 published cases of selective deposition rightly (44%), where always saying “no selectivity” gets 25."], "members": [{"member": "AcOH [acetic acid]", "r²SCAN+rVV10": -0.8, "rev-vdW-DF2": -0.69, "optB88-vdW": -1.04, "HSE06-D3(BJ)": -0.83, "ωB97M-V": -0.95}, {"member": "BuSH [butanethiol]", "r²SCAN+rVV10": -0.87, "rev-vdW-DF2": -0.83, "optB88-vdW": -1.17, "HSE06-D3(BJ)": -0.99, "ωB97M-V": -1.02}, {"member": "SiMe₂(NMe₂)₂ [bis(dimethylamino)dimethylsilane]", "r²SCAN+rVV10": -1.31, "rev-vdW-DF2": -1.15, "optB88-vdW": -1.56, "HSE06-D3(BJ)": -1.61, "ωB97M-V": -1.44}, {"member": "SiMe₃(NMe₂) [(dimethylamino)trimethylsilane]", "r²SCAN+rVV10": -1.06, "rev-vdW-DF2": -0.89, "optB88-vdW": -1.33, "HSE06-D3(BJ)": -1.29, "ωB97M-V": -1.24}, {"member": "aniline", "r²SCAN+rVV10": -0.84, "rev-vdW-DF2": -0.72, "optB88-vdW": -1.05, "HSE06-D3(BJ)": -0.9, "ωB97M-V": -0.98}]}, {"quantity": "the energy of the fastest reaction's top on the layer with one molecule missing, from the reactants, in eV"}]}